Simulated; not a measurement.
{"film": "amorphous In–Ga–Zn oxide (In:Ga:Zn = 1:3:6)", "defect": "two H in an oxygen vacancy", "series": "Pairs of H in oxygen vacancies in amorphous In–Ga–Zn oxide (In:Ga:Zn = 1:3:6), from site to site", "method": "Plane-wave PAW DFT in our DFT code, at the one k-point (¼, ¼, ¼) and at the film's own fixed lattice. r²SCAN found the structures, with the middle of a smooth cutoff at 330 eV in the searches and then at 540 eV. HSE06, DD-PBE0 and HISS are single points at those structures, at 510 eV. DD-PBE0 has 1/ε∞ = 0.288 of exact exchange, by the film's calculated ε∞, and HISS is a double range-separated hybrid. An even number of electrons was relaxed without spin, and then tested for a lower magnetic state in r²SCAN, but in the hybrids only at saddles with a narrow gap. \"HSE06, relaxed\" is no single point, but has each structure converged again in HSE06. At each charge DFT relaxed starting structures about the site, and for a full shell that stayed there a learned potential proposed more. The lowest form at the site was taken, which needn't be the lowest in the cell. Where hops were searched, it then settled, step by step, into any lower minimum that it reaches with its electrons kept, either over less than 0.2 eV or, if that minimum is no hop away, by a way no higher than its lowest hop. Values are for the settled form unless they say otherwise. At charge 0 only forms with both H on metals were searched, and others may lie lower. At +2, which was searched less widely, the pair is H₂, or one H on metal with a hydroxyl near it. A hop moves an O or H by over 1.5 Å to another site, or changes what an H is bonded to. It keeps any trapped electrons at every minimum and saddle on its way, and in r²SCAN has a barrier back of at least 0.15 eV. Its barrier is r²SCAN's highest saddle over the start, with no zero-point energy or correction for images. Where it has several, those within 0.1 eV of that one were tested too, and some lower ones, as where its prefactor is large. Its rate adds the waiting time over any of them that lengthens the wait by a quarter or more in some method. An untested one may still be the slowest. A rate is along that one way, and counts no time in any minimum but the start. A hop's end may fall further. A single hop may be undone, so these aren't the activation energies of diffusion. Climbing-image nudged elastic bands (NEBs) ran towards the likeliest neighbouring minima. A saddle was sought at each hump, and any that converged was relaxed down both sides, until saddles, or NEBs with no hump, joined the two ends, or a few rounds had run. The lowest hops found are given, with each sort of end in turn. Rates are from harmonic transition-state theory with quantum modes and no thermal expansion, times Skodje and Truhlar's tunnelling factor for a parabolic barrier. A prefactor is one saddle's rate divided by exp(−barrier/kT), so it includes the zero-point energy, which the barrier leaves out. Every method's rate has r²SCAN's prefactor, in which any other mode within 15 cm⁻¹ of zero counts as 15. The modes are the whole cell's, at the lower cutoff. Structures and charges are r²SCAN's. In, Ga and Zn count as bonded to O within 2.65, 2.35 and 2.5 Å, and to H within 2.45, 2.2 and 2.25. A bond to O is broken or made if it passes that by 0.15 Å on both sides. Coordinates are in Å from the O, the vacant site, the H or the middle of two H.", "film's_making": "The film is modelled by 8 cubic, periodic and stoichiometric cells of 154 atoms, with no surface and no hydrogen of their own. A learned potential cooled each from a melt, at 10 K/ps from 1,900 to 700 K, at no pressure. r²SCAN relaxed the cells to zero pressure, though a cube keeps a shear stress of about 1 GPa, and aged them: it put a vacancy (neutral, and +2) or a proton at each O, or a hydride beside each metal atom, relaxed, undid that and relaxed again, and kept any form that was over 0.04 eV lower with no O–O or metal–metal bond. A wider search can still find lower ones. A sputtered or ALD film isn't made so, and its structure may differ.", "known_errors": "At 34 sites r²SCAN's search was repeated with twice the effort and another seed. Of their 50 lowest barriers, 37 stayed within 0.05 eV. The rest moved by a median of 24%, and three several-fold, mostly as the defect began in another form. At the full cutoff and with opposite finite differences, 12 hops' r²SCAN prefactors moved by 0.08 of a decade (root mean square; 20%), but the harmonic approximation itself wasn't tested. Converged again in cells eight times as large, in r²SCAN at the lower cutoff, 61 barriers moved by 0.10 eV (root mean square; 12% of their mean), and most where the defect rearranges the film widely. Nine more had saddles whose filled level lay over r²SCAN's conduction edge or within 0.3 eV of it, and at least four of those ionised. Even with their electrons kept at the defect, the nine fell by 25% on average (17% in HSE06 at those structures), and two by over 75%. At the same structures, 31 r²SCAN barriers differed in VASP by 0.05 eV (root mean square; 6%). Against the RPA at the same structures, 36 barriers of defects with H were on average 12% lower in r²SCAN, and 7 to 8% in HSE06 and DD-PBE0, while HISS's scattered by 12%. For 24 of bare vacancies, the root mean square difference was 5% in HSE06 and DD-PBE0, 10% in r²SCAN and 14% in HISS.", "lab_check": "We found no measured barrier or rate that is known to be this defect's, so these values are unchecked. Models of films' anneals and transistors' drift that were built on like calculations have missed their tests against measurements.", "cell": {"atoms": "In7 Ga21 Zn42 O84", "side_Å": 12.48, "film's_density_g/cm³": 5.44}, "site": "cell 8, site 103 (Ga2Zn), an O that was chosen at random, apart from its cell's others", "charges": [{"charge": "0", "start": {"vacant_O_site_in_the_perfect_film": {"its_metals_(and_how_many_O_each_has)": "Ga at 1.82 Å (4 O), Ga at 1.83 Å (4 O), Zn at 1.98 Å (4 O)", "Bader_charge_e": -1.33, "electron's_potential_energy_over_the_mean_at_O_eV": -0.22}, "hydrogen_is": "two H on metals", "hydrogen": [{"nearest_O_Å": 2.547, "its_metals": "Ga at 1.60 Å (3 O), Zn at 1.93 Å (3 O)", "other_H_Å": 2.342, "Bader_charge_e": -0.45}, {"nearest_O_Å": 2.65, "its_metals": "Ga at 1.67 Å (3 O), Ga at 1.68 Å (3 O)", "other_H_Å": 2.342, "Bader_charge_e": -0.46}]}, "search": "31 relaxations at neighbouring places, 28 NEBs and 33 saddles", "ionising": "It can give electrons to the conduction band, as it becomes one H on metal and a hydroxyl. In r²SCAN the lowest such way found has its top 1.87 eV over the start. That is only an upper bound, and has no rate, since the band lies well over its true edge at this k-point.", "hops": [{"hop": "H moves among the metals", "saddles_on_the_way": 2, "H_moves_Å": [2.78, 0.35], "film's_change": {"furthest_move": "Ga by 0.99 Å", "move_over_0.5_Å": "1 Ga, 1 Zn and 2 O", "bonds_broken": "1 Zn–O", "bonds_made": "2 Ga–O and 1 Zn–O"}, "saddle": {"its_unstable_mode_moves_most": "H", "hydrogen": [{"nearest_O_Å": 2.341, "its_metals": "Ga at 1.66 Å (3 O), Zn at 2.19 Å (3 O)", "other_H_Å": 2.046, "Bader_charge_e": -0.47}, {"nearest_O_Å": 2.65, "its_metals": "Ga at 1.55 Å (3 O), Ga at 1.78 Å (3 O)", "other_H_Å": 2.046, "Bader_charge_e": -0.45}], "atoms_within_3.5_Å_of_the_moving_H_xyz": "H 0.00 0.00 0.00; Ga 0.13 -1.29 0.85; Ga 0.14 0.56 -1.69; H 0.75 1.76 -0.71; O -0.46 -1.12 -2.36; O 0.29 1.84 1.89; O -0.81 -2.60 0.05; O -0.59 -1.00 2.49; Zn 1.97 1.68 1.10; O -1.56 1.43 -1.95; O 1.79 -1.91 1.22; Zn -1.44 2.60 1.28; O 1.71 0.80 -2.70; Ga -1.81 -2.45 -1.48", "imaginary_wavenumber_cm⁻¹": 161}, "end": {"hydrogen_is": "two H on metals", "hydrogen": [{"nearest_O_Å": 2.352, "its_metals": "Zn at 1.73 Å (3 O), Ga at 1.83 Å (3 O)", "other_H_Å": 2.236, "Bader_charge_e": -0.49}, {"nearest_O_Å": 2.711, "its_metals": "Ga at 1.62 Å (3 O), Ga at 1.73 Å (3 O)", "other_H_Å": 2.236, "Bader_charge_e": -0.47}]}, "end_over_the_start_eV": {"r²SCAN": 0.11, "HSE06": 0.11, "DD-PBE0": 0.11, "HISS": 0.2, "HSE06, relaxed": 0.11}, "barrier_eV": {"r²SCAN": 0.42, "HSE06": 0.43, "DD-PBE0": 0.44, "HISS": 0.55, "HSE06, relaxed": 0.43}, "barrier's_range_across_methods": {"eV": 0.13, "percent_of_their_mean": 29}, "zero-point_change_eV": -0.06, "rates": {"100 °C": {"prefactor_THz": 47.0, "log10_of_the_rate_per_second": {"r²SCAN": 8.0, "HSE06": 7.8, "DD-PBE0": 7.7, "HISS": 6.2, "HSE06, relaxed": 7.8}, "range_in_decades": 1.8, "H's_rate_over_D's": 1.3}, "250 °C": {"prefactor_THz": 37.0, "log10_of_the_rate_per_second": {"r²SCAN": 9.6, "HSE06": 9.4, "DD-PBE0": 9.3, "HISS": 8.3, "HSE06, relaxed": 9.4}, "range_in_decades": 1.3, "H's_rate_over_D's": 1.2}, "400 °C": {"prefactor_THz": 33.0, "log10_of_the_rate_per_second": {"r²SCAN": 10.4, "HSE06": 10.3, "DD-PBE0": 10.2, "HISS": 9.4, "HSE06, relaxed": 10.3}, "range_in_decades": 1.0, "H's_rate_over_D's": 1.2}}}, {"hop": "from two H on metals to H₂", "saddles_on_the_way": 2, "H_moves_Å": [2.11, 2.84], "film's_change": {"furthest_move": "Ga by 1.02 Å", "move_over_0.5_Å": "1 Ga and 1 O", "bonds_broken": "1 Zn–O", "bonds_made": "1 Ga–O and 1 Zn–O"}, "saddle": {"its_unstable_mode_moves_most": "H", "hydrogen": [{"nearest_O_Å": 2.566, "its_metals": "Zn at 1.64 Å (3 O)", "other_H_Å": 1.235, "Bader_charge_e": -0.37}, {"nearest_O_Å": 2.535, "its_metals": "Ga at 1.80 Å (3 O), Ga at 1.83 Å (3 O), Zn at 2.22 Å (3 O)", "other_H_Å": 1.235, "Bader_charge_e": -0.23}], "atoms_within_3.5_Å_of_the_moving_H_xyz": "H 0.00 0.00 0.00; H 1.20 0.25 0.12; Ga -1.09 0.12 -1.42; Ga -0.98 -1.22 0.94; Zn 1.15 1.36 1.33; O 0.61 -1.91 1.55; O 0.37 0.83 -2.37; O -0.54 1.86 2.01; Ga 1.72 1.88 -1.73; O -1.66 -1.38 -2.31; O 1.59 2.77 -0.10; O -1.74 -0.85 2.55; Ga 2.26 -1.14 2.01; O -1.99 -2.57 0.24; O -2.63 1.21 -1.67", "imaginary_wavenumber_cm⁻¹": 905}, "end": {"hydrogen_is": "H₂", "hydrogen": [{"nearest_O_Å": 2.315, "other_H_Å": 0.744, "Bader_charge_e": 0.0}, {"nearest_O_Å": 2.563, "other_H_Å": 0.744, "Bader_charge_e": -0.02}], "trapped_electrons": {"of_the_highest_filled_level": "Ga with 3 O has 10% (and gains 0.68 e), Ga with 3 O has 8% (and gains 0.55 e)", "closest_of_those_metals": "Ga–Ga at 2.43 Å, against 3.08 in the perfect film"}}, "end_over_the_start_eV": {"r²SCAN": -0.56, "HSE06": -0.51, "DD-PBE0": -0.47, "HISS": -0.36, "HSE06, relaxed": -0.51}, "barrier_eV": {"r²SCAN": 0.68, "HSE06": 0.77, "DD-PBE0": 0.82, "HISS": 0.98, "HSE06, relaxed": 0.77}, "barrier's_range_across_methods": {"eV": 0.3, "percent_of_their_mean": 37}, "zero-point_change_eV": -0.12, "rates": {"100 °C": {"prefactor_THz": 260.0, "log10_of_the_rate_per_second": {"r²SCAN": 5.2, "HSE06": 4.1, "DD-PBE0": 3.3, "HISS": 1.2, "HSE06, relaxed": 4.0}, "range_in_decades": 4.0, "H's_rate_over_D's": 3.1}, "250 °C": {"prefactor_THz": 96.0, "log10_of_the_rate_per_second": {"r²SCAN": 7.4, "HSE06": 6.6, "DD-PBE0": 6.1, "HISS": 4.5, "HSE06, relaxed": 6.6}, "range_in_decades": 2.9, "H's_rate_over_D's": 2.2}, "400 °C": {"prefactor_THz": 61.0, "log10_of_the_rate_per_second": {"r²SCAN": 8.7, "HSE06": 8.0, "DD-PBE0": 7.6, "HISS": 6.4, "HSE06, relaxed": 8.0}, "range_in_decades": 2.2, "H's_rate_over_D's": 1.8}}}, {"hop": "from two H on metals to one H on metal and a hydroxyl", "saddles_on_the_way": 2, "H_moves_Å": [0.39, 3.17], "film's_change": {"furthest_move": "Ga by 0.72 Å", "move_over_0.5_Å": "1 Ga, 2 O and 1 Zn", "bonds_broken": "1 Zn–O", "bonds_made": "1 Ga–O and 1 Zn–O"}, "saddle": {"its_unstable_mode_moves_most": "H", "hydrogen": [{"nearest_O_Å": 2.539, "its_metals": "Zn at 1.60 Å (3 O)", "other_H_Å": 2.849, "Bader_charge_e": -0.45}, {"nearest_O_Å": 1.511, "its_metals": "Ga at 1.65 Å (3 O), Ga at 1.79 Å (3 O)", "other_H_Å": 2.849, "Bader_charge_e": -0.17}], "atoms_within_3.5_Å_of_the_moving_H_xyz": "H 0.00 0.00 0.00; O -0.58 -1.36 0.33; Ga 0.55 0.60 1.44; Ga 0.36 1.17 -1.30; O -0.25 -0.28 -2.29; Ga -1.55 -1.54 -1.22; O 1.92 -0.52 2.00; H 2.53 1.31 0.07; O -0.50 0.29 2.86; O -1.18 2.29 -1.57; O 0.84 2.48 2.00; O -2.34 2.12 1.31; Zn -1.17 -3.02 1.16; O 1.78 1.89 -2.28", "imaginary_wavenumber_cm⁻¹": 967}, "end": {"hydrogen_is": "one H on metal and a hydroxyl", "hydrogen": [{"nearest_O_Å": 2.452, "its_metals": "Zn at 1.65 Å (3 O), Ga at 1.87 Å (4 O)", "other_H_Å": 4.22, "Bader_charge_e": -0.47}, {"nearest_O_Å": 0.997, "next_O_Å": 1.81, "between_those_O_Å": 2.76, "nearest_O's_metals": "Ga at 2.01 Å (5 O), Ga at 2.06 Å (3 O), Zn at 2.12 Å (4 O)", "other_H_Å": 4.22, "Bader_charge_e": 0.62}], "trapped_electrons": {"of_the_highest_filled_level": "Ga with 3 O has 10% (and gains 0.63 e), Ga with 3 O has 9% (and gains 0.61 e)", "closest_of_those_metals": "Ga–Ga at 2.41 Å, against 3.08 in the perfect film"}}, "end_over_the_start_eV": {"r²SCAN": -0.41, "HSE06": -0.42, "DD-PBE0": -0.37, "HISS": -0.17, "HSE06, relaxed": -0.42}, "barrier_eV": {"r²SCAN": 1.71, "HSE06": 1.8, "DD-PBE0": 1.87, "HISS": 2.1, "HSE06, relaxed": 1.8}, "barrier's_range_across_methods": {"eV": 0.39, "percent_of_their_mean": 21}, "zero-point_change_eV": -0.14, "rates": {"100 °C": {"prefactor_THz": 2800.0, "log10_of_the_rate_per_second": {"r²SCAN": -7.7, "HSE06": -8.9, "DD-PBE0": -9.8, "HISS": -12.9, "HSE06, relaxed": -8.8}, "range_in_decades": 5.3, "H's_rate_over_D's": 3.1}, "250 °C": {"prefactor_THz": 970.0, "log10_of_the_rate_per_second": {"r²SCAN": -1.5, "HSE06": -2.4, "DD-PBE0": -3.0, "HISS": -5.3, "HSE06, relaxed": -2.3}, "range_in_decades": 3.8, "H's_rate_over_D's": 2.1}, "400 °C": {"prefactor_THz": 620.0, "log10_of_the_rate_per_second": {"r²SCAN": 2.0, "HSE06": 1.3, "DD-PBE0": 0.8, "HISS": -1.0, "HSE06, relaxed": 1.3}, "range_in_decades": 2.9, "H's_rate_over_D's": 1.8}}}]}], "note_on_the_runs": "A run of rough relaxations has up to four, with the time of all and the steps of the longest.", "run_times": ["rough r²SCAN relaxations of a search, in our DFT code, 8 runs (155 atoms): 167 to 453 s each on 8 vCPUs (AMD EPYC, Intel Xeon).", "rough r²SCAN bands, with their saddles and descents, in our DFT code, 28 runs (155 atoms): 71 to 1,331 s each on 8 vCPUs (AMD EPYC, Intel Xeon).", "r²SCAN saddle search and single point, in our DFT code, 4 runs (155 atoms): 161 to 472 s each on 8 vCPUs (AMD EPYC, Intel Xeon).", "single points in HSE06, DD-PBE0, HISS, with the search for lower states, in our DFT code, 6 runs (155 atoms): 640 to 1,514 s each on 16 vCPUs (AMD EPYC, Intel Xeon).", "HSE06 saddle search and single point, in our DFT code, 3 runs (155 atoms): 528 to 1,171 s each on 16 vCPUs (AMD EPYC, Intel Xeon).", "r²SCAN relaxation and single point, in our DFT code, 3 runs (155 atoms): 121 to 145 s each on 8 vCPUs (AMD EPYC).", "HSE06 relaxation and single point, in our DFT code, 3 runs (155 atoms): 530 to 1,535 s each on 16 vCPUs (Intel Xeon).", "the whole cell's rough r²SCAN force constants, by finite differences, in our DFT code, 4 runs (155 atoms): 10,169 to 19,469 s each on 4 vCPUs (AMD EPYC, Intel Xeon)."]}